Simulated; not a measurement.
{"formula": "YTiSn", "space_group": "P4/nmm", "property": "plasma frequency and Fermi velocity", "method": {"name": "r²SCAN", "program": "The DFT code and BoltzTraP2 26.3.1", "known_error": "In our tests on 28 metals, its plasma frequencies missed the measured ones by 13% in the median and were mostly too high, most of all in the magnets Fe and FeSn, at 1.7 and 2.6 times the measured."}, "notes": ["BoltzTraP2 interpolated the bands from 324 irreducible k-points. The sums over the Fermi surface are at 300 K, without spin–orbit coupling. The plasma frequency is Drude's, unscreened. All electrons are taken to have one mean free path λ, which isn't calculated. Correlations that make electrons heavier are left out.", "These are the figures of the magnetic order that is given, and can change much with that order.", "The remaining notes are on the crystal's structure and ground state.", "r²SCAN can give a metal moments that are too large, or that the real one lacks, and can choose the wrong order."], "values": {"plasma_frequency_eV": 2.6, "rms_fermi_velocity_1e5_m_per_s": 3.99, "resistivity_times_mean_free_path_1e-16_ohm_m2": 30.0, "lowest_plasma_frequency_eV": 1.65, "highest_plasma_frequency_eV": 2.96, "resistivity_times_mean_free_path_along_best_axis_1e-16_ohm_m2": 23.4, "resistivity_times_mean_free_path_along_worst_axis_1e-16_ohm_m2": 67.8, "spin_polarisation_of_current_percent": -22}, "structure": {"origin_choice": 2, "cell": {"a": 4.253, "c": 8.025}, "sites": [["Y", "2c", 0.25, 0.25, 0.3448], ["Ti", "2a", 0.75, 0.25, 0], ["Sn", "2c", 0.25, 0.25, 0.7526]], "relaxed_in": "r²SCAN", "starting_structure": "a guess, made by putting other elements into another crystal's structure, and relaxing or resizing it with learned potentials"}, "ground_state": {"method": "r²SCAN", "program": "dft", "energy_above_hull_meV_per_atom": 0, "magnetic_order": "ferromagnetic"}, "notes_on_the_results": {"notes": ["The plasma frequency is 2.96 eV in the ab plane and 1.65 along c, with a root mean square of 2.60.", "The resistivity times λ is 23.4 × 10⁻¹⁶ Ω m² in the ab plane and 67.8 along c, with a harmonic mean of 30.0.", "The mean plasma frequency is 1.63 eV for the majority spin and 2.03 eV for the minority spin, which add in squares. In these sums the two spins have 0.15 and 0.25 states per eV and atom, with root-mean-square velocities of 4.08 and 3.94 × 10⁵ m/s. With one relaxation time, the current's spin polarisation is 22%, in favour of the minority spin."]}, "run_times": {"this_property": ["r²SCAN single point with band energies (6 atoms, 576 k-points, bands at 60 k-points, spin-polarised): 28 s on 4 vCPUs (AMD EPYC).", "r²SCAN single point with band energies, 4 runs (6 atoms, 576 k-points, spin-polarised): from 13 s (bands at 147 k-points) to 26 s (bands at 320 k-points) on 16 vCPUs (AMD EPYC), summing to 76 s.", "BoltzTraP2, band interpolation and Boltzmann transport, 3 runs (6 atoms): from 3 s (9 bands, 60 irreducible k-points) to 4 s (10 bands, 324 irreducible k-points) on 4 vCPUs (AMD EPYC), summing to 11 s.", "Together these used 23 vCPU-minutes."]}}